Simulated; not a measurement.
{"reaction": "Rh(Me-amd)(CO) + HBr → RhH(Me-amd)Br(CO)", "what": "Oxidative addition in the gas: the metal inserts into the Br–H bond of HBr.", "abbreviations": {"Me-amd": "N,N'-dimethylacetamidinate, C4H9N2"}, "about": "One reaction of two uncharged molecules in the gas. The first is a precursor for atomic layer or chemical vapour deposition, a fragment of one or the product of its earlier exchanges, and the other a co-reactant, etchant, by-product or radical that it may meet. Such reactions run where doses overlap, and are only analogues of those on a surface. The reaction was listed by rule, so the same pair may react faster in another way, and its molecules may never have been made. Each is taken as a monomer, though some, such as BH3 and many of Al's, dimerise. Formulas show which atoms are joined, and no multiple bonds.", "method": {"program": "PySCF 2.15.1, in Gaussian basis sets with density fitting. Elements beyond Kr have scalar-relativistic core potentials, and lighter ones no relativity.", "search": "The learned potential OrbMol-v2 searched each molecule's shapes, conformers and spins. It sought the path from random guesses with the bonds half made, and by drawing the free molecules together, and followed each saddle down on both sides. Isomers of one complex are taken to interconvert freely.", "structures": "The lowest few forms of each molecule and the lowest path's saddles were relaxed in ωB97X-D3(BJ), in def2-TZVP with def2-SVP on C and H. So were that path's intermediates, and the reactants' complex and the deepest one where the potential binds them by over 34 kJ/mol, in one whole spin. That functional also gave the harmonic vibrations (by finite differences), the dipoles, the Mayer bond orders and the Hirshfeld charges, whose free atoms are spherical, spin-restricted Hartree–Fock ones.", "energies": "Single points on those structures in def2-TZVPD, with no counterpoise correction. ωB97M-V is the main method, and each molecule has the spin that is lowest in it. Open shells are unrestricted, and so is a singlet saddle, pair's complex or molecule with a partly filled d shell, where ωB97X-D3(BJ) finds that lower. Those states were tested for stability only in that functional, from which the others start. The d⁰ molecules of Cr, Ru and Os were tested too, unless a doubt says otherwise, but are taken as open shells only where all four functionals prefer that by 8 kJ/mol or more, since exact exchange favours it. Other singlet molecules are restricted and untested. r²SCAN has no exact exchange, and usually puts barriers too low. Spin–orbit coupling is left out, but for the levels of free O, OH and halogen atoms, which are from separate first-order PBE0 runs in our DFT code.", "thermal_terms": "Ideal gases at 1 bar, of rigid rotors with unscaled harmonic vibrations, each in one conformer. The entropy of modes under about 100 cm⁻¹ is damped by Grimme's formula. All the methods share these terms.", "rates": "Transition-state theory from the free reactants over each saddle, with Eckart's tunnelling. That is in series with their meeting, as hard spheres 5 Å across, and with the products' parting, by detailed balance with such a meeting (or for a single product, with its falling apart at kT/h). They're forward rates, in the limit of high pressure, with any complex in a steady state. An error of 10 kJ/mol changes one eightfold at 300 °C. The shared entropies' error can be tenfold too, and isn't in the spread."}, "known_errors": ["Against measurements on small molecules, ωB97M-V missed three of our five marks. Its reaction enthalpies are off by 7 kJ/mol on average (8%) in 27 cases with no transition metal, which passed, and by 20 (24%) in 14 with one, which missed. Its 16 rates of abstraction are off threefold on average, which passed. Its 12 other rates are off twentyfold, and their changes between like cases by 106%, which missed. The worst are its only two of transition metals: Ti(NMe2)4 with NH3 is ten million times too slow, for no known reason, and Fe(CO)4 with H2, which changes spin, 20,000 times too fast. Its 20 activation energies are off by 7 kJ/mol (42%), which missed. In that order CCSD(T), which lacks that Ti case, is off by 6%, 16%, elevenfold, eightfold and 21%. Four more cases have no calculated rate. Nearly all the rates are of silanes and germanes, and none is of Mo, W, Ru, Rh or Ir, nor of an exchange between centres, a silylation, an addition to an oxo or a transfer of O.", "In 47 random cases with a rate, most of them small, a separate search from other random starts gave one over ten times higher in 1 (2%), by 300,000 times, and over ten times lower in 2.", "DFT refines only the potential's lowest saddle for a stage, unless that fails. "], "molecules": {"Rh(Me-amd)(CO)": {"spin": "singlet", "charges_e": ["Rh +0.21"], "dipole_D": 3.71, "symmetry_number": 1}, "HBr": {"spin": "singlet", "reacting_bonds": ["Br–H 1.42 Å, order 0.99"], "charges_e": ["Br -0.10"], "dipole_D": 0.95, "symmetry_number": 1}, "RhH(Me-amd)Br(CO)": {"spin": "singlet", "reacting_bonds": ["Rh–Br 2.43 Å, order 0.85", "Rh–H 1.49 Å, order 0.94"], "charges_e": ["Rh +0.38"], "dipole_D": 6.73, "symmetry_number": 1}}, "the_parted_bond_in_the_product": "Br–H 3.02 Å, order 0.00", "reaction_enthalpy_at_298_K_kJ_mol": {"ωB97M-V": -156.1, "PW6B95-D3(BJ)": -152.7, "PBE0-D3(BJ)": -163.1, "r²SCAN-D4": -181.8, "range": "29.1 kJ/mol, 18% of their mean size", "signs": "agree"}, "of_which_zero_point_kJ_mol": 9.1, "reaction_entropy_at_298_K_J_mol_K": -149.2, "ωB97M-V_reaction_free_energy_at_1_bar_kJ_mol": {"100 °C": -100.0, "200 °C": -84.6, "300 °C": -69.2, "400 °C": -53.9}, "paths": [{"whole_spin": "singlet", "tries": 80, "path": "The lowest found. A lower one may exist.", "stages": [{"no_barrier": "On the potential the free reactants can fall together into the product with no barrier. ωB97X-D3(BJ) single points at 25 places on that approach, from +4 to -176 kJ/mol over those molecules in their lowest spins, show none over 4 kJ/mol, though one between two of them wouldn't show, and that functional and basis tend to bind more than ωB97M-V does."}], "lowest_complexes_found": [{"what": "the reactants' complex", "enthalpy_over_the_free_reactants_at_298_K_kJ_mol": {"ωB97M-V": -72.0, "PW6B95-D3(BJ)": -69.8, "PBE0-D3(BJ)": -76.1, "r²SCAN-D4": -80.5, "range": "10.7 kJ/mol, 14% of their mean size", "signs": "agree"}, "entropy_at_298_K_J_mol_K": -135.7, "parting": ["Br–H 1.43 Å, order 0.94"], "forming": ["Rh–Br 2.49 Å, order 0.46", "Rh–H 3.09 Å, order 0.00"], "charge_on_the_first_reactants_atoms_e": -0.19}]}], "rates": {"no_saddle": "The methods enter only by the reaction's free energy, so their agreement says nothing of the rate's error.", "°C": [100, 200, 300, 400], "log10_rate_constant_cm3_per_molecule_and_s": {"hard spheres": [-9.5, -9.5, -9.4, -9.4]}, "ωB97M-V_log10_chance_per_collision": [0.0, 0.0, 0.0, 0.0], "ωB97M-V_limited_at_300_°C_by": "the reactants' meeting, so this is only a ceiling, and the need to line up can make the real rate far lower"}, "doubts": ["A single product has to lose its energy in collisions, so at a reactor's low pressure the rate can be far lower, or the product may fall apart in another way."], "run_times": ["search over shapes, conformers and spins, with the learned potential OrbMol-v2, 3 runs (2 to 20 atoms): 14 to 146 s each on 4 vCPUs (AMD EPYC).", "ωB97X-D3(BJ) relaxations and vibrations, and single points in four functionals, in PySCF (18 atoms): 2,462 s on 8 vCPUs (AMD EPYC).", "ωB97X-D3(BJ) relaxations and vibrations, and single points in four functionals, in PySCF (2 atoms): 10 s on 4 vCPUs (AMD EPYC).", "ωB97X-D3(BJ) relaxations and vibrations, and single points in four functionals, in PySCF (20 atoms): 4,076 s on 16 vCPUs (Intel Xeon).", "search for a reaction's path, with the learned potential OrbMol-v2 (20 atoms): 484 s on 16 vCPUs (AMD EPYC).", "ωB97X-D3(BJ) single points along a path, in PySCF (20 atoms): 1,027 s on 16 vCPUs (AMD EPYC).", "ωB97X-D3(BJ) relaxation of a complex, its vibrations, and single points in four functionals, in PySCF (20 atoms): 2,295 s on 16 vCPUs (AMD EPYC)."]}